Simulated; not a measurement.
{"formula": "Ni5GeSb", "space_group": "P4/mmm", "property": "plasma frequency and Fermi velocity", "method": {"name": "r²SCAN", "program": "The DFT code and BoltzTraP2 26.3.1", "known_error": "In our tests on 28 metals, its plasma frequencies missed the measured ones by 13% in the median and were mostly too high, most of all in the magnets Fe and FeSn, at 1.7 and 2.6 times the measured."}, "notes": ["BoltzTraP2 interpolated the bands from 500 irreducible k-points. The sums over the Fermi surface are at 300 K, without spin–orbit coupling. The plasma frequency is Drude's, unscreened. All electrons are taken to have one mean free path λ, which isn't calculated. Correlations that make electrons heavier are left out."], "values": {"plasma_frequency_eV": 4.05, "rms_fermi_velocity_1e5_m_per_s": 3.76, "resistivity_times_mean_free_path_1e-16_ohm_m2": 12.3, "lowest_plasma_frequency_eV": 3.79, "highest_plasma_frequency_eV": 4.51, "resistivity_times_mean_free_path_along_best_axis_1e-16_ohm_m2": 9.96, "resistivity_times_mean_free_path_along_worst_axis_1e-16_ohm_m2": 13.9}, "structure": {"cell": {"a": 3.612, "c": 6.943}, "sites": [["Ni", "1a", 0, 0, 0], ["Ni", "4i", 0, 0.5, 0.2419], ["Ge", "1c", 0.5, 0.5, 0], ["Sb", "1b", 0, 0, 0.5]], "relaxed_in": "r²SCAN", "starting_structure": "a guess, made by putting other elements into a known structure and scaling its cell"}, "ground_state": {"method": "r²SCAN", "program": "dft", "energy_above_hull_meV_per_atom": 59, "magnetic_order": "none"}, "notes_on_the_results": {"notes": ["The plasma frequency is 3.79 eV in the ab plane and 4.51 along c, with a root mean square of 4.05. On their own k-mesh, these sums have 0.57 states per eV and atom at the Fermi level.", "The resistivity times λ is 13.9 × 10⁻¹⁶ Ω m² in the ab plane and 9.96 along c, with a harmonic mean of 12.3."]}, "run_times": {"this_property": ["r²SCAN single point with band energies, 4 runs (7 atoms, 486 k-points): from 12 s (bands at 90 k-points) to 29 s (bands at 320 k-points) on 4 vCPUs (AMD EPYC), summing to 77 s.", "r²SCAN single point with band energies (7 atoms, 486 k-points, bands at 500 k-points): 11 s on 16 vCPUs (AMD EPYC).", "BoltzTraP2, band interpolation and Boltzmann transport, 3 runs (7 atoms, 6 bands): from 8 s (90 irreducible k-points) to 13 s (500 irreducible k-points) on 4 vCPUs (AMD EPYC), summing to 29 s.", "Together these used 10 vCPU-minutes."]}}